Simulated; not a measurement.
{"formula": "Y6CoTe5", "space_group": "C2/m", "property": "altermagnetism and spin splitting", "method": {"name": "r²SCAN+rVV10", "program": "dft", "known_error": "Its classing of a given order agreed with a second analysis for all 137 antiferromagnets in our tests, so it is as sure as the calculated order and structure."}, "notes": ["In the calculated order, spins are opposed in all of the Co–Co pairs at 7.46 Å and in none at 7.51 Å. The real crystal's pattern can be another.", "The values leave out spin–orbit coupling.", "The remaining notes are on the crystal's structure and ground state.", "r²SCAN+rVV10 can give a metal moments that are too large, or that the real one lacks, and can choose the wrong order."], "values": {"is_altermagnet": false, "largest_spin_moment_within_a_sphere_μB": 0.63}, "structure": {"cell": {"a": 7.528, "b": 13.003, "c": 7.464, "beta": 109.84}, "sites": [["Y", "4i", 0.213, 0, 0.7702], ["Y", "8j", 0.2129, 0.1438, 0.2158], ["Co", "2a", 0, 0, 0], ["Te", "2d", 0, 0.5, 0.5], ["Te", "4g", 0, 0.3359, 0], ["Te", "4h", 0, 0.1807, 0.5]], "relaxed_in": "r²SCAN+rVV10", "starting_structure": "a guess, made by putting other elements into another crystal's structure, and relaxing or resizing it with learned potentials"}, "ground_state": {"method": "r²SCAN+rVV10", "program": "dft", "energy_above_hull_meV_per_atom": 0, "magnetic_order": "antiferromagnetic"}, "notes_on_the_results": {"notes": ["It isn't an altermagnet, since a translation takes one spin's atoms to the other's, which makes the two spins' bands the same at every k-point. None of the orders that were searched is one."]}}